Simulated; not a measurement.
{"property": "nucleation of a metal on a surface: a small cluster, flat against heaped", "metal": "Ir", "atoms": 6, "substrate": "Ir(111)", "series": ["Ir clusters on Ir(111), by the number of atoms", "Clusters of 6 atoms on Ir(111), by the metal", "Clusters of 6 Ir atoms, by the substrate"], "slab": "The slab was cut from the bulk crystal, and its lowest 32 atoms are held. Its cell has 64 atoms.", "method": "Plane-wave PAW DFT, with a dipole correction, a 3×3 k-mesh and 0.15 eV of Gaussian smearing, from which the energies are extrapolated to none. r²SCAN+rVV10 (cutoff 570 eV) chose the structures. RPBE (420 eV) and PBEsol (420 eV) relaxed those again wherever they give a value, with no wider search. Each of these has its own lattice constant. In the DFT code each final energy had a search for lower electronic states with collinear spins, which doesn't try every magnetic order. There is no spin–orbit, zero-point or thermal term, and no vibrations were calculated. The free atom is in each method's lowest state, which needn't be the real atom's.", "search": "The learned potentials PET-MAD-S v1.6.0 and PET-OMat-S v1.0.0 (with D3) relaxed 240 random, grown and altered starts, and any that split or came within 4.3 Å of its periodic image was dropped. r²SCAN+rVV10 at 450 eV on a 2×2 k-mesh shifted off Γ began to relax 18 of their low structures, and went on with 3, of which 2 had the full settings. A potential also chose some of the relaxations' steps, but every structure here ends on DFT's own forces (at most 0.06 eV/Å, or 0.08 in the other relaxed methods).", "definitions": "A cluster is heaped if an atom sits on top of others, or stands over 1.2 Å above one and clearly further from the slab, so an upright one counts. Any other is called flat, and can be tilted, puckered or even three-dimensional. Either may be a saddle. One under which a bond of the slab has parted counts apart, as reacted. Reactions, alloying and defects weren't searched for. But for their difference, the energies are of the lower of flat and heaped, and a positive binding is a gain.", "known_errors": "This method missed our own marks against measurements. In r²SCAN+rVV10, dimers' binding on metals had a median error of 47% (0.09 eV; always guessing the measured median gives 34%), too strong in 6 of 14, with the right sign in 10 of 11 changes over 0.1 eV. Lone atoms' binding, nearly all on metals, had a median error of 26% (0.53 eV; always guessing the measured median gives 15%), too strong in 21 of 26, with the right sign in 48 of 62 changes over 0.1 eV. Whether the flat cluster of six is the lower gave the observed wetting in 50 of 59 pairs, and wrongly said 'wets' in 9 and 'does not wet' in 0, while guessing that metals alone are wetted gets 50. No nitride, silica or passivated face was among these. A search of twice the effort from another seed, on 25 random pairs of this sort, ended over 0.1 eV lower for 8 of 129 structures and as much higher for 1 (by at most 1.2 eV, or 11% of that one's binding against free atoms). It found 6 forms that the first hadn't, and missed 3. With a denser mesh (and a metal one layer thicker) or a wider sheet, the binding per atom of 12 clusters of four against free atoms moved by at most 0.09 eV (2%). Heaped less flat moved by at most 0.11 eV (10% of its mean size), but for one case whose new search missed the lowest heap, by 2.0 eV.", "doubts": ["Some of these results are doubtful; see the notes after them."], "energies_eV": {"heaped less flat, for the whole cluster (positive if flat is lower)": {"r²SCAN+rVV10": 1.01, "RPBE": 0.91, "PBEsol": 1.07}, "binding per atom, against lone adatoms": {"r²SCAN+rVV10": 1.04, "RPBE": 0.87, "PBEsol": 1.09}, "binding of the last atom, against a lone adatom": {"r²SCAN+rVV10": 1.72, "RPBE": 1.51, "PBEsol": 1.79}, "energy per atom over the bulk metal": {"r²SCAN+rVV10": 1.12, "RPBE": 0.94, "PBEsol": 1.15}, "binding per atom, against free atoms": {"r²SCAN+rVV10": 6.46, "RPBE": 5.59, "PBEsol": 7.23}, "binding against two clusters, of 4 and 2 atoms": {"r²SCAN+rVV10": 2.54, "RPBE": 2.2, "PBEsol": 2.6}, "binding against two clusters, of 3 and 3 atoms": {"r²SCAN+rVV10": 2.35, "RPBE": 1.76, "PBEsol": 2.4}}, "agreement_on_the_sign": {"heaped less flat, for the whole cluster (positive if flat is lower)": "all 3 methods agree", "binding per atom, against lone adatoms": "all 3 methods agree"}, "structures_in_r²SCAN+rVV10": {"surface_cell_ang": [[10.84, 0.0], [5.42, 9.39]], "flat": {"shape": "planar", "raised_atoms": 0, "distances_between_neighbours_ang": [2.56, 2.56, 2.56, 2.56, 2.56, 2.56, 2.6, 2.6, 2.6], "each_atom's_nearest_in_the_slab_ang": ["Ir 2.63, Ir 2.63, Ir 2.63", "Ir 2.63, Ir 2.63, Ir 2.63", "Ir 2.55, Ir 2.55, Ir 2.67", "Ir 2.63, Ir 2.63, Ir 2.63", "Ir 2.55, Ir 2.55, Ir 2.67", "Ir 2.55, Ir 2.55, Ir 2.67"], "heights_over_the_clean_slab's_highest_atom_but_H_ang": [2.12, 2.12, 2.1, 2.12, 2.1, 2.1], "largest_move_of_a_slab_atom_but_H_ang": 0.11, "bader_charge_e": -0.23, "atoms'_Hirshfeld_moments_muB": [0.7, 0.7, 0.5, 0.7, 0.5, 0.5], "moment_of_the_cell_muB": 4.9, "work_function_eV": 4.87, "binding_within_the_cluster_lifted_off_and_frozen_eV": 20.82, "binding_of_that_frozen_cluster_to_the_slab_eV": 17.95, "distance_to_its_periodic_image_ang": 5.7, "atoms_from_its_middle_ang": ["Ir 0.00 -1.50 0.01", "Ir 1.30 0.75 0.01", "Ir 2.56 -1.48 -0.01", "Ir -1.30 0.75 0.01", "Ir 0.00 2.96 -0.01", "Ir -2.56 -1.48 -0.01"], "nearest_slab_atoms_ang": ["Ir 1.36 -2.44 -2.04", "Ir -1.43 2.39 -2.04", "Ir 2.79 0.04 -2.04", "Ir 1.43 2.39 -2.04", "Ir -1.36 -2.44 -2.04", "Ir -2.79 0.04 -2.04", "Ir 0.00 0.00 -2.14", "Ir 4.07 -2.35 -2.04", "Ir 0.00 4.70 -2.04", "Ir -4.07 -2.35 -2.04"]}, "heaped": {"shape": "three-dimensional", "raised_atoms": 1, "distances_between_neighbours_ang": [2.48, 2.51, 2.51, 2.53, 2.53, 2.56, 2.58, 2.58, 2.74, 2.74], "each_atom's_nearest_in_the_slab_ang": ["Ir 2.50, Ir 2.69, Ir 2.83", "Ir 2.56, Ir 2.57, Ir 2.59", "Ir 2.56, Ir 2.57, Ir 2.59", "Ir 2.53, Ir 2.53, Ir 2.67", "Ir 2.50, Ir 2.69, Ir 2.83", "Ir 3.70"], "heights_over_the_clean_slab's_highest_atom_but_H_ang": [2.17, 2.07, 2.07, 1.99, 2.17, 3.53], "largest_move_of_a_slab_atom_but_H_ang": 0.12, "bader_charge_e": -0.02, "atoms'_Hirshfeld_moments_muB": [0.5, 0.6, 0.6, 0.6, 0.5, 0.9], "moment_of_the_cell_muB": 4.2, "work_function_eV": 5.05, "binding_within_the_cluster_lifted_off_and_frozen_eV": 21.49, "binding_of_that_frozen_cluster_to_the_slab_eV": 16.27, "distance_to_its_periodic_image_ang": 6.3, "atoms_from_its_middle_ang": ["Ir -1.73 -1.62 -0.17", "Ir 0.77 -1.92 -0.26", "Ir 2.05 0.29 -0.26", "Ir -1.65 0.95 -0.34", "Ir 0.53 2.31 -0.17", "Ir 0.03 -0.02 1.20"], "nearest_slab_atoms_ang": ["Ir -0.53 1.93 -2.39", "Ir -1.94 -0.50 -2.39", "Ir 0.83 -0.48 -2.38", "Ir -0.57 -2.87 -2.24", "Ir 2.20 1.93 -2.24", "Ir 3.56 -0.46 -2.22", "Ir 2.18 -2.85 -2.22", "Ir -3.29 1.90 -2.24", "Ir -3.26 -2.82 -2.22", "Ir 0.81 4.23 -2.22"]}}, "lone_adatom": {"binding_against_the_free_atom_eV": {"r²SCAN+rVV10": 5.42, "RPBE": 4.72, "PBEsol": 6.13}, "in_r²SCAN+rVV10": {"each_atom's_nearest_in_the_slab_ang": ["Ir 2.44, Ir 2.44, Ir 2.44"], "heights_over_the_clean_slab's_highest_atom_but_H_ang": [1.83], "largest_move_of_a_slab_atom_but_H_ang": 0.15, "bader_charge_e": -0.06, "atoms'_Hirshfeld_moments_muB": [0.9], "moment_of_the_cell_muB": 1.5, "work_function_eV": 5.1}}, "free_atom's_unpaired_electrons": {"r²SCAN+rVV10": 3.0, "RPBE": 3.0, "PBEsol": 3.0}, "bulk_metal_cohesive_energy_eV": {"r²SCAN+rVV10": 7.58, "RPBE": 6.53, "PBEsol": 8.38}, "clean_slab_in_r²SCAN+rVV10": {"work_function_eV": 5.57}, "other_runs": "Those of the lone adatom, the clean slab and the other references are in this pair's record of two atoms, and each smaller cluster's in its own.", "notes_on_the_results": {"doubts": ["With 4 Ir a learned potential gave a lower structure that came too near its periodic image, such as an endless chain, so a larger cell may hold a lower and longer shape.", "The program questioned the state or energy of the heaped cluster of 5 in r²SCAN+rVV10 (unconfirmed_state) and the heaped cluster in r²SCAN+rVV10 (unconfirmed_state)."]}, "run_times": ["search for a cluster's structures on the learned potential PET-MAD-S v1.6.0 (70 atoms): 603 s on 8 vCPUs (AMD EPYC).", "search for a cluster's structures on the learned potential PET-OMat-S v1.0.0 (70 atoms): 299 s on 8 vCPUs (AMD EPYC).", "r²SCAN+rVV10 points of a first look at a cluster (first steps chosen on PET-MAD-S v1.6.0, corrected to them), in the DFT code, 10 runs (70 atoms): 242 to 698 s each on 8 vCPUs (AMD EPYC, Intel Xeon).", "r²SCAN+rVV10 points of a first look at a cluster (first steps chosen on PET-OMat-S v1.0.0, corrected to them), in the DFT code, 8 runs (70 atoms): 267 to 642 s each on 8 vCPUs (AMD EPYC, Intel Xeon).", "r²SCAN+rVV10 points that relax a cluster, with the search for lower states (first steps chosen on PET-MAD-S v1.6.0, corrected to them), in the DFT code (70 atoms): 1,498 s on 16 vCPUs (Intel Xeon).", "r²SCAN+rVV10 points that relax a cluster, with the search for lower states (first steps chosen on PET-OMat-S v1.0.0, corrected to them), in the DFT code (70 atoms): 2,433 s on 16 vCPUs (AMD EPYC).", "RPBE points that relax a cluster, with the search for lower states (first steps chosen on PET-MAD-S v1.6.0, corrected to them), in the DFT code (70 atoms): 1,165 s on 16 vCPUs (AMD EPYC).", "PBEsol points that relax a cluster, with the search for lower states (first steps chosen on PET-MAD-S v1.6.0, corrected to them), in the DFT code (70 atoms): 334 s on 16 vCPUs (AMD EPYC).", "r²SCAN+rVV10 single points of a cluster lifted off its slab, with the search for lower states, in the DFT code, 2 runs (6 atoms): 316 to 528 s each on 8 vCPUs (AMD EPYC).", "RPBE points that relax a cluster, with the search for lower states (first steps chosen on PET-OMat-S v1.0.0, corrected to them), in the DFT code (70 atoms): 914 s on 16 vCPUs (Intel Xeon).", "PBEsol points that relax a cluster, with the search for lower states (first steps chosen on PET-OMat-S v1.0.0, corrected to them), in the DFT code (70 atoms): 821 s on 16 vCPUs (AMD EPYC)."]}